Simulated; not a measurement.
{"series": "Adsorption of ammonia and the methylamines on Si₀.₅Ge₀.₅(100)-(2×1), with one H on each dimer atom, beyond DFT", "what_changes": "the number of methyl groups", "about": "These values are gathered from the members' own records, and the series may have further members that aren't given here. A pair of members is compared in the methods that have both. The methods disagree on it if two put it in opposite orders, each by more than any stated margin, and it's otherwise too close to tell if one is within that margin. Signs are counted likewise. A percentage is null where the mean size is within the margin. Agreement between methods doesn't show that they're right.", "quantities": [{"quantity": "adsorption energy, in eV", "methods_and_checks": ["Plane-wave PAW DFT, with one adsorbate in a periodic slab's cell. A learned potential proposed the poses, r²SCAN+rVV10 relaxed the best, and the other functionals took its lowest structure, which they relaxed again on metals and left as it was elsewhere, so another form may be lower in them. Each value is for the lowest structure found in which the adsorbate stays whole, counted from the clean slab and the free adsorbate, and is negative for binding. A member that reacted in every start, or in effect in its lowest structure, is missing. Reactions weren't searched for and no barrier was calculated, so a member with no remark on a lower product may be only metastable too. Members can also differ in their cell, as each one's coverage shows, and unlike surfaces in their slab's thickness and in how fully they're ended. The methods beyond DFT are single points on r²SCAN+rVV10's structures. The RPA takes the whole slab and PBEsol's orbitals, and rSE adds renormalised single excitations. A CCSD(T)-corrected value is RPA+rSE's on the slab, or failing that r²SCAN+rVV10's, plus CCSD(T)'s difference from it on a capped cluster."], "members": [{"member": "NH3", "note": "0.8 per nm²; no bond to the surface; in r²SCAN+rVV10 its class is unchecked against measurements; in RPA+rSE its class is unchecked against measurements", "RPA+rSE": -0.29, "RPA": -0.19, "r²SCAN+rVV10": -0.27, "rev-vdW-DF2": -0.25, "RPBE-D3": -0.24, "HSE06-D3": -0.28, "ωB97M-V": -0.32}, {"member": "MeNH2", "note": "0.8 per nm²; no bond to the surface; in r²SCAN+rVV10 its class is unchecked against measurements; in RPA+rSE its class is unchecked against measurements", "RPA+rSE": -0.34, "RPA": -0.22, "r²SCAN+rVV10": -0.31, "rev-vdW-DF2": -0.28, "RPBE-D3": -0.27, "HSE06-D3": -0.33, "ωB97M-V": -0.37}, {"member": "HNMe2", "note": "0.8 per nm²; no bond to the surface; in r²SCAN+rVV10 its class is unchecked against measurements; in RPA+rSE its class is unchecked against measurements", "RPA+rSE": -0.35, "RPA": -0.25, "r²SCAN+rVV10": -0.33, "rev-vdW-DF2": -0.31, "RPBE-D3": -0.31, "HSE06-D3": -0.36, "ωB97M-V": -0.38}], "agreement": {"margin": 0.05, "all methods": {"on_each_member's_sign": {"agree": 3, "disagree": 0}, "on_each_pair's_order": {"agree": 1, "disagree": 0, "too_close_to_tell": 2}}, "RPA against RPA+rSE": {"on_each_member's_sign": {"agree": 3, "disagree": 0}, "on_each_pair's_order": {"agree": 1, "disagree": 0, "too_close_to_tell": 2}, "mean_difference": 0.107, "mean_absolute_difference_as_percent_of_the_mean_size": 32.7, "mean_absolute_difference_in_changes_between_members_as_percent_of_their_mean_size": null}, "r²SCAN+rVV10 against RPA+rSE": {"on_each_member's_sign": {"agree": 3, "disagree": 0}, "on_each_pair's_order": {"agree": 1, "disagree": 0, "too_close_to_tell": 2}, "mean_difference": 0.0233, "mean_absolute_difference_as_percent_of_the_mean_size": 7.1, "mean_absolute_difference_in_changes_between_members_as_percent_of_their_mean_size": null}, "rev-vdW-DF2 against RPA+rSE": {"on_each_member's_sign": {"agree": 3, "disagree": 0}, "on_each_pair's_order": {"agree": 1, "disagree": 0, "too_close_to_tell": 2}, "mean_difference": 0.0467, "mean_absolute_difference_as_percent_of_the_mean_size": 14.3, "mean_absolute_difference_in_changes_between_members_as_percent_of_their_mean_size": null}, "RPBE-D3 against RPA+rSE": {"on_each_member's_sign": {"agree": 3, "disagree": 0}, "on_each_pair's_order": {"agree": 1, "disagree": 0, "too_close_to_tell": 2}, "mean_difference": 0.0533, "mean_absolute_difference_as_percent_of_the_mean_size": 16.3, "mean_absolute_difference_in_changes_between_members_as_percent_of_their_mean_size": null}, "HSE06-D3 against RPA+rSE": {"on_each_member's_sign": {"agree": 3, "disagree": 0}, "on_each_pair's_order": {"agree": 1, "disagree": 0, "too_close_to_tell": 2}, "mean_difference": 0.00333, "mean_absolute_difference_as_percent_of_the_mean_size": 3.1, "mean_absolute_difference_in_changes_between_members_as_percent_of_their_mean_size": null}, "ωB97M-V against RPA+rSE": {"on_each_member's_sign": {"agree": 3, "disagree": 0}, "on_each_pair's_order": {"agree": 1, "disagree": 0, "too_close_to_tell": 2}, "mean_difference": -0.03, "mean_absolute_difference_as_percent_of_the_mean_size": 9.2, "mean_absolute_difference_in_changes_between_members_as_percent_of_their_mean_size": null}}}]}